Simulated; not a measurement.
{"formula": "Y3SbO7", "space_group": "P-1", "property": "orbital make-up of the electronic states", "method": {"name": "r²SCAN, with Löwdin's projections of the states", "program": "our DFT code", "known_error": "In our tests on 61 crystals, our DFT code and VASP agreed within 0.05 eV on a centre and 1 point on a share nine times in ten, but another choice of orbitals often changes a share by 10 to 60% of itself, and typically moves a centre by 0.1 eV, or by 0.3 for an early metal's d and 0.7 for a metal's p."}, "notes": ["Our DFT code projects the states on free atoms' orbitals, made orthogonal by Löwdin's method, and our own script averages over energy, so counts and shares are approximate.", "A shell's centre is the mean energy of the middle 80% of its filled states, over all its element's atoms, and its marks are the means around their 10% and 90% points. Its count includes its share of the bonds, so a formally empty shell has one too.", "What a shell has below the lowest energy that is counted, as in the 2s bands of N, O and F, is left out, so its count can be short.", "Energies are from the valence-band top, and states are counted down to −12 eV, or −17 for Sb 5s. A shell may have gaps between its marks, so its centre is a mean and needn't be a level. Weight in a distant band can pull a mark far out, and the centre too.", "The shares of the highest filled and the lowest empty state are means over any states that are degenerate with them. Those within 0.3 eV can differ, since a flatter band nearby can outweigh that state.", "The rest of the states lies in shells that aren't named, such as most elements' outer s, or in no orbital, as between the atoms. At the lowest empty state it is so large that the named shells are a poor description. Most metals' empty p shells aren't projected on, so their neighbours' counts and shares take in part of that weight.", "The d shell of Y is wide enough to take in part of the neighbours' states, so its weight in the filled states can be too high.", "These states are calculated without spin–orbit coupling, which would split Sb 5p.", "The remaining notes are on the crystal's structure and ground state.", "The gap in r²SCAN is typically 20 to 30% too narrow, by our tests."], "values": {"filled_shells": {"Y 4d": {"electrons_per_atom": 1.1, "centre_eV": -2.22, "lower_mark_eV": -4.0, "upper_mark_eV": -0.9}, "Sb 5s": {"electrons_per_atom": 0.7, "centre_eV": -7.7, "lower_mark_eV": -8.5, "upper_mark_eV": -5.2}, "Sb 5p": {"electrons_per_atom": 1.1, "centre_eV": -4.37, "lower_mark_eV": -6.0, "upper_mark_eV": -2.8}, "O 2p": {"electrons_per_atom": 5.0, "centre_eV": -1.86, "lower_mark_eV": -4.2, "upper_mark_eV": -0.5}}, "shares_within_0.3_eV_of_the_valence_band_top_percent": {"O 2p": 94, "Y 4d": 3, "the rest": 3}, "shares_within_0.3_eV_of_the_conduction_band_bottom_percent": {"Sb 5s": 31, "O 2p": 28, "Y 4d": 7, "the rest": 34}, "shares_of_the_highest_filled_state_percent": {"O 2p": 95, "Y 4d": 1, "the rest": 3}, "shares_of_the_lowest_empty_state_percent": {"Sb 5s": 28, "O 2p": 24, "Y 4d": 5, "the rest": 43}}, "structure": {"cell": {"a": 6.373, "b": 6.429, "c": 7.508, "alpha": 73.21, "beta": 89.81, "gamma": 81.93}, "sites": [["Y", "2i", 0.262, 0.4721, 0.3858], ["Y", "2i", 0.2647, 0.4652, 0.8831], ["Y", "2i", 0.4602, 0.9947, 0.2514], ["Sb", "1a", 0, 0, 0], ["Sb", "1b", 0, 0, 0.5], ["O", "2i", 0.0713, 0.6684, 0.6106], ["O", "2i", 0.0758, 0.6788, 0.047], ["O", "2i", 0.0971, 0.9356, 0.2669], ["O", "2i", 0.2886, 0.0635, 0.5165], ["O", "2i", 0.2902, 0.0664, 0.9528], ["O", "2i", 0.4412, 0.3513, 0.1656], ["O", "2i", 0.4548, 0.3612, 0.6573]], "relaxed_in": "r²SCAN", "starting_structure": "a guess, made by putting other elements into another crystal's structure, and relaxing or resizing it with learned potentials"}, "ground_state": {"method": "r²SCAN", "program": "our DFT code", "energy_above_hull_meV_per_atom": 0, "magnetic_order": "none"}, "run_times": {"this_property": ["Our DFT code, r²SCAN single point with density of states (22 atoms, 4×4×4 k-mesh, 648-point k-mesh for the density of states): 57 s on 16 vCPUs (AMD EPYC)."]}}